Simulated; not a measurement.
{"fragment": "acac", "formula": "C5H7O2", "covered_by": "O*, about 14 a nm²", "abbreviations": {"acac": "acetylacetonate, C5H7O2"}, "face": "RuAl(100)", "about": "Part of a network of reactions for the thermal atomic layer deposition of RuAl on itself. The slab was cut from the crystal at rev-vdW-DF2's lattice (a = 2.993 Å), and is 8.8 Å thick, with its lowest 57% of atoms held and Al outermost. In rev-vdW-DF2 it had the lowest surface energy of 8 endings of 5 low-index faces that aren't polar, each in its smallest cell, at chemical potentials midway between those of the film's equilibria with its two neighbouring solids. In rev-vdW-DF2's tests of this slab with Cl, CO and an adatom, a finer k-mesh than the energies' moved an energy of adsorption by up to 0.02 eV (0.9%), a wider cell (where the site was the same) by 0.02 eV (0.9%), and more held layers by 0.02 eV (1.2%), where the percentages are of those energies' mean size.", "method": "Plane-wave PAW DFT. rev-vdW-DF2 made the structures and vibrations, from starts that learned potentials proposed, and r²SCAN+rVV10, optB88-vdW and RPBE are single points on those structures. optB88-vdW is close kin to rev-vdW-DF2, so their agreement shows little. RPBE has no dispersion, so it binds large fragments too weakly, to the slab and to each other. A star marks what is adsorbed. Energies are electronic, with no zero-point energy unless they say so. PET-MAD ran with D3 dispersion.", "no_result": "In DFT no start left it on the surface with the layer and the slab whole, and with no bond to a spectator that would count here as another species. That doesn't show that it can't bind.", "run_times": ["a search for a fragment's layers with the learned potential PET-MAD (162 atoms): 6,074 s on 16 vCPUs (Intel Xeon).", "anneals by molecular dynamics, and relaxations with a learned potential, and not DFT (148 atoms): 126 s on one shared H100.", "relaxations with a learned potential, and not DFT, 2 runs (148 to 162 atoms): 2 to 4 s each on one shared H100.", "rev-vdW-DF2 relaxation of a slab, 5 runs (148 to 162 atoms): 203 to 379 s each on 16 vCPUs (AMD EPYC, Intel Xeon).", "rev-vdW-DF2 single point on a slab, with a search for lower electronic states, 3 runs (148 atoms): 42 to 531 s each on 16 vCPUs (AMD EPYC).", "a search for a fragment's poses with the learned potential PET-MAD (140 atoms): 1,006 s on 16 vCPUs (Intel Xeon).", "a search for a fragment's poses among spectators with the learned potential PET-MAD (162 atoms): 2,411 s on 16 vCPUs (AMD EPYC).", "r²SCAN+rVV10 single point on a slab, with a search for lower electronic states (148 atoms): 194 s on 16 vCPUs (AMD EPYC).", "optB88-vdW single point on a slab, with a search for lower electronic states (148 atoms): 91 s on 16 vCPUs (AMD EPYC).", "RPBE single point on a slab, with a search for lower electronic states (148 atoms): 63 s on 16 vCPUs (AMD EPYC)."]}